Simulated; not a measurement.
{"series": "Single impacts of Ar at 35 eV on Si(100), along the normal, aimed at a point 0.1 Å from the middle of the widest gap between the top atoms", "what_changes": "the surface's ending or coverage, and with it the atoms at the aim", "about": "These values are gathered from the members' own records, and the series may have further members that aren't given here. A pair of members is compared in the methods that have both. The methods disagree on it if two put it in opposite orders, each by more than any stated margin, and it's otherwise too close to tell if one is within that margin. Signs are counted likewise. A percentage is null where the mean size is within the margin. Agreement between methods doesn't show that they're right.", "quantities": [{"quantity": "the share of its energy that the projectile takes away, in %", "methods_and_checks": ["Each value is from one trajectory of a neutral atom into a slab at rest, by Born–Oppenheimer dynamics in VASP in the functional that is named. It hasn't been checked against measurements. The periodic cells are small, which can change what leaves and the damage. Such cells were tested against much larger ones with Ar, on a learned potential. Where either cell lost an atom off its top, both lost as many in about 70%. The counts of broken bonds differed by 28% of their mean. Bonds are judged by distance."], "members": [{"member": "Si(100)-(2×1), with one Br on each dimer atom", "note": "In r²SCAN: The Ar hasn't left by the end, when it's 3.1 Å beneath the host's top, with 0.0 eV of kinetic energy. Knocked out through the back: Si. The impact reaches the slab's back, so the slab wasn't relaxed. Its own record lists a doubt.", "r²SCAN": 0.0}, {"member": "Si(100)-(2×1), with one Cl on each dimer atom", "note": "In r²SCAN: The Ar hasn't left by the end, when it's 3.2 Å beneath the host's top, with 0.0 eV of kinetic energy. Knocked out through the back: Si. The impact reaches the slab's back, so the slab wasn't relaxed. Its own record lists a doubt.", "r²SCAN": 0.0}, {"member": "Si(100)-(2×1), with one F on each dimer atom", "note": "In r²SCAN: The Ar hasn't left by the end, when it's 3.4 Å beneath the host's top, with 0.0 eV of kinetic energy. Knocked out through the back: Si. The impact reaches the slab's back, so the slab wasn't relaxed. Its own record lists a doubt.", "r²SCAN": 0.0}, {"member": "Si(100)-(2×1), with one H on each dimer atom", "note": "In r²SCAN: The Ar hasn't left by the end, when it's 3.1 Å beneath the host's top, with 0.1 eV of kinetic energy. Knocked out through the back: Si. The impact reaches the slab's back, so the slab wasn't relaxed. Its own record lists a doubt.", "r²SCAN": 0.0}, {"member": "bare Si(100), with buckled dimers (p(2×2))", "note": "In r²SCAN: The Ar is reflected, and keeps 0.92 eV (2.6% of its energy). Knocked out through the back: Si. The impact reaches the slab's back, so the slab wasn't relaxed. Its own record lists a doubt.", "r²SCAN": 2.6}, {"member": "bare Si(100), with buckled dimers (p(2×2)), after adding 10.2 Cl per nm²", "note": "In r²SCAN: The Ar is reflected, and keeps 0.51 eV (1.5% of its energy). Nothing else leaves within 371 fs. Once relaxed, atoms of the slab that have moved by over 1 Å: 3 Si and 1 Cl (the deepest began 9.6 Å beneath the host's top). The furthest move is 8.98 Å. Bonds between its remaining atoms that are broken: 3 Si–Si and 1 Si–Cl. New ones: 2 Si–Cl and 2 Si–Si (2.20 to 2.51 Å).", "r²SCAN": 1.5}, {"member": "bare Si(100), with buckled dimers (p(2×2)), after adding 13.5 F per nm²", "note": "In r²SCAN: The Ar is reflected, and keeps 0.65 eV (1.9% of its energy). Knocked off the top: SiF₂. Once relaxed, atoms of the slab that have moved by over 1 Å: 2 Si and 1 F (the deepest began 6.2 Å beneath the host's top). The furthest move is 4.34 Å. Bonds between its remaining atoms that are broken: 5 Si–Si. New ones: 7 Si–Si and 1 Si–F (1.61 to 2.68 Å). Its own record lists a doubt.", "r²SCAN": 1.9}]}, {"quantity": "the projectile's greatest depth beneath the top layer of Si atoms, in Å", "methods_and_checks": ["Each value is from one trajectory of a neutral atom into a slab at rest, by Born–Oppenheimer dynamics in VASP in the functional that is named. It hasn't been checked against measurements. That layer's height is the one above which the slab at rest has about one such atom per 30 Å²."], "members": [{"member": "Si(100)-(2×1), with one Br on each dimer atom", "note": "Its highest Si, which is bonded to 3 Si and 1 Br, lies 0.0 Å above that layer, and its highest atom of any kind 2.1 Å. Its own record lists a doubt.", "r²SCAN": 4.21}, {"member": "Si(100)-(2×1), with one Cl on each dimer atom", "note": "Its highest Si, which is bonded to 3 Si and 1 Cl, lies 0.0 Å above that layer, and its highest atom of any kind 1.9 Å. Its own record lists a doubt.", "r²SCAN": 4.1}, {"member": "Si(100)-(2×1), with one F on each dimer atom", "note": "Its highest Si, which is bonded to 3 Si and 1 F, lies 0.0 Å above that layer, and its highest atom of any kind 1.5 Å. Its own record lists a doubt.", "r²SCAN": 3.69}, {"member": "Si(100)-(2×1), with one H on each dimer atom", "note": "Its highest Si, which is bonded to 3 Si and 1 H, lies 0.0 Å above that layer, and its highest atom of any kind 1.4 Å. Its own record lists a doubt.", "r²SCAN": 3.8}, {"member": "bare Si(100), with buckled dimers (p(2×2))", "note": "Its highest Si, which is bonded to 3 Si, lies 0.0 Å above that layer, and its highest atom of any kind 0.0 Å. Its own record lists a doubt.", "r²SCAN": 3.37}, {"member": "bare Si(100), with buckled dimers (p(2×2)), after adding 10.2 Cl per nm²", "note": "Its highest Si, which is bonded to 1 Si and 3 Cl, lies 2.8 Å above that layer, and its highest atom of any kind 3.8 Å.", "r²SCAN": -2.64}, {"member": "bare Si(100), with buckled dimers (p(2×2)), after adding 13.5 F per nm²", "note": "Its highest Si, which is bonded to 2 Si and 2 F, lies 0.2 Å above that layer, and its highest atom of any kind 1.2 Å. Its own record lists a doubt.", "r²SCAN": 3.31}]}, {"quantity": "the greatest kinetic energy of any of the slab's atoms, in eV", "methods_and_checks": ["Each value is from one trajectory of a neutral atom into a slab at rest, by Born–Oppenheimer dynamics in VASP in the functional that is named. It hasn't been checked against measurements."], "members": [{"member": "Si(100)-(2×1), with one Br on each dimer atom", "note": "Its own record lists a doubt.", "r²SCAN": 21.79}, {"member": "Si(100)-(2×1), with one Cl on each dimer atom", "note": "Its own record lists a doubt.", "r²SCAN": 21.79}, {"member": "Si(100)-(2×1), with one F on each dimer atom", "note": "Its own record lists a doubt.", "r²SCAN": 21.49}, {"member": "Si(100)-(2×1), with one H on each dimer atom", "note": "Its own record lists a doubt.", "r²SCAN": 21.77}, {"member": "bare Si(100), with buckled dimers (p(2×2))", "note": "Its own record lists a doubt.", "r²SCAN": 22.44}, {"member": "bare Si(100), with buckled dimers (p(2×2)), after adding 10.2 Cl per nm²", "r²SCAN": 21.45}, {"member": "bare Si(100), with buckled dimers (p(2×2)), after adding 13.5 F per nm²", "note": "Its own record lists a doubt.", "r²SCAN": 15.58}]}, {"quantity": "the potential energy at the step with the greatest force on the projectile, in eV", "methods_and_checks": ["Single points in VASP on structures from one r²SCAN trajectory for each member, counted from the slab at rest and the projectile far away. All the methods share those structures, and what an impact leaves is partly chance, so their agreement doesn't make a jump between members a trend. No such energy has been checked against a measurement."], "members": [{"member": "Si(100)-(2×1), with one Br on each dimer atom", "note": "Its own record lists a doubt.", "r²SCAN": 18.07, "r²SCAN+rVV10": 17.88, "PBEsol": 17.13, "RPBE": 18.64}, {"member": "Si(100)-(2×1), with one Cl on each dimer atom", "note": "Its own record lists a doubt.", "r²SCAN": 18.23, "r²SCAN+rVV10": 18.04, "PBEsol": 17.28, "RPBE": 18.8}, {"member": "Si(100)-(2×1), with one F on each dimer atom", "note": "Its own record lists a doubt.", "r²SCAN": 18.2, "r²SCAN+rVV10": 18.02, "PBEsol": 17.23, "RPBE": 18.68}, {"member": "Si(100)-(2×1), with one H on each dimer atom", "note": "Its own record lists a doubt.", "r²SCAN": 18.06, "r²SCAN+rVV10": 17.88, "PBEsol": 17.12, "RPBE": 18.61}, {"member": "bare Si(100), with buckled dimers (p(2×2))", "note": "Its own record lists a doubt.", "r²SCAN": 17.9, "r²SCAN+rVV10": 17.71, "PBEsol": 16.87, "RPBE": 18.39}, {"member": "bare Si(100), with buckled dimers (p(2×2)), after adding 10.2 Cl per nm²", "r²SCAN": 18.14, "r²SCAN+rVV10": 18.01, "PBEsol": 17.2, "RPBE": 18.18}, {"member": "bare Si(100), with buckled dimers (p(2×2)), after adding 13.5 F per nm²", "note": "Its own record lists a doubt.", "r²SCAN": 18.2, "r²SCAN+rVV10": 18.0, "PBEsol": 16.95, "RPBE": 18.45}], "agreement": {"margin": 0.2, "all methods": {"on_each_member's_sign": {"agree": 7, "disagree": 0}, "on_each_pair's_order": {"agree": 2, "disagree": 2, "too_close_to_tell": 17}}, "r²SCAN+rVV10 against r²SCAN": {"on_each_member's_sign": {"agree": 7, "disagree": 0}, "on_each_pair's_order": {"agree": 4, "disagree": 0, "too_close_to_tell": 17}, "mean_difference": -0.18, "mean_absolute_difference_as_percent_of_the_mean_size": 1.0, "mean_absolute_difference_in_changes_between_members_as_percent_of_their_mean_size": null}, "PBEsol against r²SCAN": {"on_each_member's_sign": {"agree": 7, "disagree": 0}, "on_each_pair's_order": {"agree": 3, "disagree": 0, "too_close_to_tell": 18}, "mean_difference": -1.0, "mean_absolute_difference_as_percent_of_the_mean_size": 5.5, "mean_absolute_difference_in_changes_between_members_as_percent_of_their_mean_size": null}, "RPBE against r²SCAN": {"on_each_member's_sign": {"agree": 7, "disagree": 0}, "on_each_pair's_order": {"agree": 2, "disagree": 1, "too_close_to_tell": 18}, "mean_difference": 0.421, "mean_absolute_difference_as_percent_of_the_mean_size": 2.3, "mean_absolute_difference_in_changes_between_members_as_percent_of_their_mean_size": null}}}, {"quantity": "the lasting energy of the relaxed slab and of all that left it, in eV", "methods_and_checks": ["Single points in VASP on structures from one r²SCAN trajectory for each member, counted from the slab at rest and the projectile far away. All the methods share those structures, and what an impact leaves is partly chance, so their agreement doesn't make a jump between members a trend. No such energy has been checked against a measurement. The periodic cells are small, which can change what leaves and the damage. Such cells were tested against much larger ones with Ar, on a learned potential. Where either cell lost an atom off its top, both lost as many in about 70%. The counts of broken bonds differed by 28% of their mean. Bonds are judged by distance."], "members": [{"member": "Si(100)-(2×1), with one Br on each dimer atom", "note": "The impact reaches the slab's back, so the slab wasn't relaxed. Its own record lists a doubt."}, {"member": "Si(100)-(2×1), with one Cl on each dimer atom", "note": "The impact reaches the slab's back, so the slab wasn't relaxed. Its own record lists a doubt."}, {"member": "Si(100)-(2×1), with one F on each dimer atom", "note": "The impact reaches the slab's back, so the slab wasn't relaxed. Its own record lists a doubt."}, {"member": "Si(100)-(2×1), with one H on each dimer atom", "note": "The impact reaches the slab's back, so the slab wasn't relaxed. Its own record lists a doubt."}, {"member": "bare Si(100), with buckled dimers (p(2×2))", "note": "The impact reaches the slab's back, so the slab wasn't relaxed. Its own record lists a doubt."}, {"member": "bare Si(100), with buckled dimers (p(2×2)), after adding 10.2 Cl per nm²", "note": "One k-point couples the damage to its periodic images, so each method's value includes +0.47 eV, by which a shifted 2×2 mesh changes r²SCAN's on the same structures.", "r²SCAN": 5.83, "r²SCAN+rVV10": 5.71, "PBEsol": 4.82, "RPBE": 5.65}, {"member": "bare Si(100), with buckled dimers (p(2×2)), after adding 13.5 F per nm²", "note": "One k-point couples the damage to its periodic images, so each method's value includes +0.28 eV, by which a shifted 2×2 mesh changes r²SCAN's on the same structures. Its own record lists a doubt.", "r²SCAN": 8.66, "r²SCAN+rVV10": 8.88, "PBEsol": 7.33, "RPBE": 7.15}], "agreement": {"margin": 0.3, "all methods": {"on_each_member's_sign": {"agree": 2, "disagree": 0}, "on_each_pair's_order": {"agree": 1, "disagree": 0}}, "r²SCAN+rVV10 against r²SCAN": {"on_each_member's_sign": {"agree": 2, "disagree": 0}, "on_each_pair's_order": {"agree": 1, "disagree": 0}, "mean_difference": 0.05, "mean_absolute_difference_as_percent_of_the_mean_size": 2.3, "mean_absolute_difference_in_changes_between_members_as_percent_of_their_mean_size": 12.0}, "PBEsol against r²SCAN": {"on_each_member's_sign": {"agree": 2, "disagree": 0}, "on_each_pair's_order": {"agree": 1, "disagree": 0}, "mean_difference": -1.17, "mean_absolute_difference_as_percent_of_the_mean_size": 16.1, "mean_absolute_difference_in_changes_between_members_as_percent_of_their_mean_size": 11.3}, "RPBE against r²SCAN": {"on_each_member's_sign": {"agree": 2, "disagree": 0}, "on_each_pair's_order": {"agree": 1, "disagree": 0}, "mean_difference": -0.845, "mean_absolute_difference_as_percent_of_the_mean_size": 11.7, "mean_absolute_difference_in_changes_between_members_as_percent_of_their_mean_size": 47.0}}}]}